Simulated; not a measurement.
{"material": "amorphous Si₆₅La₃₅ oxynitride with 8% N", "family": "silicate, aluminate and oxynitride glasses", "design": {"Al": 0, "Mg": 0, "Sr": 0, "La": 35, "Y": 0, "Sc": 0, "Ta": 0, "Ti": 0, "nitrogen": 8}, "nominal_atomic_percent": {"Si": 23.59, "La": 12.71, "O": 58.6, "N": 5.1}, "method": "One small cell of this glass, which a learned potential quenched from the melt. r²SCAN in the DFT code relaxed the atoms without spin, in a cell whose volume the potential had set, and HSE06 was run on the result. A gap lies between a cell's highest filled and lowest empty levels at Γ, so tail and defect states count. The formation energy is from the elements' crystals and O₂ and N₂ molecules, with no correction. The quench is many orders of magnitude faster than any real melt's, and the glass has no hydrogen or pores, so a deposited film may be denser or lighter. This composition may crystallise, unmix or lose nitrogen when it is really melted.", "check_against_measurements": "None of these values has been checked against measurements.", "atoms_in_the_cell": {"La": 10, "N": 4, "O": 47, "Si": 19}, "shows_crystalline_order": false, "formation_energy_ev_per_atom": -3.06, "r2scan_gap_ev": 4.192, "hse06_gap_ev": 5.433, "relaxation": {"converged": true, "steps": 7, "energy_change_ev": -0.12, "largest_force_left_ev_per_angstrom": 0.052}, "structure_from_the_learned_potential": {"cubic_cell_side_angstrom": 10.521, "positions_angstrom": {"La": [[0.909, 1.405, 3.035], [3.679, 4.39, 2.228], [3.363, 10.223, 10.306], [6.073, 8.143, 1.703], [10.188, 9.516, 0.038], [7.978, 8.784, 6.978], [9.018, 1.709, 6.58], [10.238, 5.098, 1.473], [2.105, 2.711, 6.899], [7.313, 1.685, 2.338]], "N": [[7.766, 3.408, 4.666], [9.111, 6.665, 6.267], [8.703, 5.036, 9.506], [2.436, 9.249, 5.991]], "O": [[9.742, 5.251, 3.94], [9.528, 3.042, 2.597], [3.788, 6.863, 5.19], [8.015, 2.424, 9.093], [1.329, 6.76, 5.87], [2.502, 1.342, 4.996], [8.868, 7.896, 9.079], [7.307, 6.095, 4.385], [4.669, 5.962, 8.506], [6.066, 4.159, 9.152], [5.198, 4.711, 4.381], [0.503, 3.883, 9.956], [0.747, 0.686, 7.019], [7.409, 9.622, 3.026], [2.08, 8.019, 3.575], [6.663, 6.802, 10.096], [6.046, 8.111, 7.799], [4.848, 2.81, 7.547], [9.012, 10.175, 5.085], [6.751, 1.023, 6.552], [9.225, 7.83, 3.769], [5.927, 0.767, 8.986], [4.38, 10.303, 4.193], [5.168, 10.257, 1.643], [8.594, 0.044, 8.46], [4.673, 8.296, 10.061], [6.38, 4.835, 6.638], [0.537, 1.196, 0.334], [2.709, 4.519, 4.247], [8.873, 6.977, 0.955], [2.845, 0.607, 2.091], [1.758, 6.009, 1.794], [9.931, 10.128, 2.542], [10.312, 3.521, 7.533], [3.749, 4.655, 6.696], [0.393, 5.997, 8.241], [1.837, 3.175, 1.414], [2.504, 2.194, 9.371], [7.289, 3.501, 0.876], [4.972, 2.1, 2.775], [4.149, 0.493, 6.883], [1.723, 9.584, 8.833], [10.468, 2.782, 4.927], [0.093, 8.564, 7.209], [7.847, 0.39, 0.385], [4.057, 7.01, 2.087], [1.947, 8.579, 0.988]], "Si": [[5.428, 7.297, 9.025], [8.88, 6.503, 4.646], [4.32, 0.602, 2.743], [9.338, 3.635, 4.128], [6.718, 4.687, 5.053], [7.554, 0.859, 9.406], [3.815, 5.226, 5.18], [5.198, 4.515, 7.764], [8.908, 9.446, 3.629], [2.462, 7.47, 2.06], [3.388, 0.066, 5.469], [2.405, 7.747, 5.142], [8.308, 6.693, 9.965], [5.469, 1.314, 7.45], [1.385, 2.537, 10.474], [1.29, 9.699, 7.27], [10.186, 4.6, 8.699], [7.456, 3.809, 9.839], [0.093, 6.934, 6.912]]}}, "structure_relaxed_by_dft": {"cubic_cell_side_angstrom": 10.521, "positions_angstrom": {"La": [[0.877, 1.336, 3.06], [3.678, 4.404, 2.211], [3.37, 10.206, 10.311], [6.092, 8.166, 1.688], [10.177, 9.521, 10.521], [7.964, 8.754, 6.944], [8.982, 1.719, 6.56], [10.254, 5.084, 1.467], [2.089, 2.714, 6.932], [7.291, 1.657, 2.311]], "N": [[7.779, 3.433, 4.691], [9.168, 6.614, 6.279], [8.686, 5.021, 9.503], [2.417, 9.277, 5.982]], "O": [[9.736, 5.242, 3.897], [9.514, 3.004, 2.591], [3.828, 6.9, 5.197], [8.001, 2.404, 9.092], [1.389, 6.757, 5.92], [2.529, 1.382, 5.031], [8.84, 7.884, 9.079], [7.328, 6.131, 4.441], [4.644, 5.955, 8.512], [6.056, 4.149, 9.157], [5.216, 4.744, 4.388], [0.477, 3.866, 9.956], [0.722, 0.691, 7.021], [7.431, 9.6, 3.015], [2.061, 7.994, 3.589], [6.649, 6.771, 10.107], [6.076, 8.06, 7.797], [4.83, 2.815, 7.56], [9.071, 10.262, 4.993], [6.724, 1.04, 6.527], [9.238, 7.833, 3.798], [5.912, 0.763, 8.974], [4.382, 10.323, 4.212], [5.17, 10.275, 1.661], [8.573, 0.023, 8.437], [4.689, 8.294, 10.055], [6.389, 4.839, 6.664], [0.523, 1.198, 0.359], [2.725, 4.602, 4.219], [8.863, 6.949, 0.945], [2.845, 0.622, 2.109], [1.766, 6.024, 1.758], [9.95, 10.057, 2.463], [10.303, 3.534, 7.517], [3.748, 4.662, 6.673], [0.411, 5.993, 8.281], [1.823, 3.176, 1.42], [2.485, 2.191, 9.383], [7.266, 3.5, 0.88], [4.975, 2.105, 2.779], [4.137, 0.495, 6.916], [1.715, 9.621, 8.835], [10.467, 2.773, 4.913], [0.102, 8.561, 7.214], [7.816, 0.346, 0.364], [4.061, 7.033, 2.102], [1.954, 8.594, 1.003]], "Si": [[5.426, 7.278, 9.026], [8.919, 6.493, 4.656], [4.314, 0.617, 2.758], [9.34, 3.625, 4.111], [6.73, 4.709, 5.076], [7.536, 0.834, 9.385], [3.836, 5.267, 5.176], [5.183, 4.517, 7.762], [8.936, 9.444, 3.595], [2.465, 7.478, 2.064], [3.399, 0.091, 5.488], [2.429, 7.756, 5.155], [8.286, 6.678, 9.963], [5.465, 1.326, 7.448], [1.369, 2.529, 10.487], [1.275, 9.714, 7.276], [10.174, 4.595, 8.696], [7.445, 3.788, 9.832], [0.132, 6.927, 6.94]]}}, "run_times": ["a learned potential's quench at 7 K/ps in LAMMPS, 4 melts to a run, 4 runs (397 to 402 atoms): 3,584 to 6,104 s each on 4 vCPUs (AMD EPYC).", "a learned potential's quench of 6 small cells in LAMMPS (80 atoms): 297 s on 4 vCPUs (AMD EPYC).", "r²SCAN relaxation, 6 runs (77 to 80 atoms): 42 to 99 s each on 16 vCPUs (Intel Xeon).", "r²SCAN single point, 6 runs (77 to 80 atoms): 8 to 20 s each on 16 vCPUs (Intel Xeon).", "HSE06 single point, 6 runs (77 to 80 atoms): 18 to 46 s each on 16 vCPUs (Intel Xeon)."]}